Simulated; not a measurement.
{"formula": "Ra3CaF8", "space_group": "I4/mmm", "property": "effective masses", "method": {"name": "r²SCAN without spin–orbit coupling or phonons, as the bare bands' conductivity masses, averaged over each edge's carriers at 300 K", "program": "The DFT code and BoltzTraP2 26.3.1"}, "notes": ["A carrier's mass is the harmonic mean over directions.", "The distance to the next band is the least at one k-point, among the states within 0.1 eV of the edge.", "Spin–orbit coupling on its heavy atoms can change the masses markedly.", "Coordinates of k are in the reciprocal axes of the conventional cell.", "The remaining notes are on the crystal's structure and ground state.", "Nearly all the compounds of Ra from which the hull is built are copies of like elements' compounds, so a missing competing phase is likelier than usual.", "The gap of a halide in r²SCAN is typically 25 to 35% too narrow, by our tests.", "With spin–orbit coupling a gap in r²SCAN is usually too narrow, so it needn't be nearer the real one than the gap without."], "caution": "Some of these results are doubtful; see the notes after them.", "values": {"electron_mass_mₑ": 0.52, "electron_masses_by_direction_mₑ": {"in the ab plane": 0.51, "along c": 0.56}, "electron_density_of_states_mass_mₑ": 0.52, "effective_density_of_conduction_states_at_300_K_per_cm3": 9.3e+18, "conduction_bottom_at": "Γ", "distance_to_the_next_conduction_band_eV": 0.87, "hole_mass_mₑ": 4.3, "hole_masses_by_direction_mₑ": {"in the ab plane": 4.9, "along c": 3.5}, "hole_density_of_states_mass_mₑ": 11, "effective_density_of_valence_states_at_300_K_per_cm3": 9.7e+20, "valence_top_at": "near k = (0.4, 0, 0)", "distance_to_the_next_valence_band_eV": 0.0}, "structure": {"cell": {"a": 6.169, "c": 12.247}, "sites": [["Ra", "2a", 0, 0, 0], ["Ra", "4d", 0, 0.5, 0.25], ["Ca", "2b", 0, 0, 0.5], ["F", "16m", 0.2302, 0.2302, 0.3838]], "relaxed_in": "r²SCAN", "starting_structure": "a guess, made by putting other elements into another crystal's structure, with its cell estimated from like compounds, by learned potentials and a fit to DFT's volumes"}, "ground_state": {"method": "r²SCAN", "program": "dft", "energy_above_hull_meV_per_atom": 54, "magnetic_order": "none"}, "notes_on_the_results": {"notes": ["HSE06 puts the valence top at zone-boundary point k = (0.5, 0.5, 0), so the holes' masses may differ from these."], "on_the_method": {"known_error": "We have no test on bands as narrow as its holes', whose masses depend strongly on the functional, and whose real carriers often hop as small polarons, while in our tests the electrons' masses of 12 semiconductors were 8% off HSE06's."}}, "run_times": {"this_property": ["r²SCAN single point with band energies, 2 runs (12 atoms, 36 k-points): 13 s (bands at 1 k-point) and 22 s (bands at 30 k-points) on 4 vCPUs (Intel Xeon).", "r²SCAN single point with band energies, 4 runs (12 atoms, 36 k-points): from 8 s (bands at 234 k-points) to 33 s (bands at 320 k-points) on 16 vCPUs, summing to 85 s.", "BoltzTraP2, band interpolation and Boltzmann transport (12 atoms, 12 bands, 414 irreducible k-points): 6 s on 4 vCPUs (AMD EPYC).", "Together these used 25 vCPU-minutes."]}}